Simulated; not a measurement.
{"series": "Wet etching by water, helped by H₂SO₄, with 3 further water molecules: Si–OSiH₃, with OH or CH₃ on the centre", "what_changes": "the number of CH₃ groups on the centre", "about": "These values are gathered from the members' own records, and the series may have further members that aren't given here. A pair of members is compared in the methods that have both. The methods disagree on it if two put it in opposite orders, each by more than any stated margin, and it's otherwise too close to tell if one is within that margin. Signs are counted likewise. A percentage is null where the mean size is within the margin. Agreement between methods doesn't show that they're right.", "quantities": [{"quantity": "the free-energy barrier at 25 °C, in kJ/mol, as the largest rise from the separate reactants, their complex or an intermediate", "methods_and_checks": ["Each cluster is a free molecule, whose name gives the bond that breaks after a dash, or as atoms 1 and 2 of its SMILES, and one step's rate isn't a film's etch rate. The functionals' values are def2-TZVPD single points by PySCF 2.15.1, in SMD water unless another continuum is named, on B3LYP-D4's structures, which a learned potential proposed, and with B3LYP-D4's vibrations. Any CCSD(T) is Psi4 1.11's DLPNO, with MP2's correction to the basis limit and ωB97M-V's solvation. The separate reactants are the cluster alone, and the etchant with its waters, each at 1 mol/L but for water, which is pure. Every method's barrier is along the path whose top is the lowest found by ωB97M-V, though it may start from a minimum beside that path, and every method's highest free energy is on that same path, which needn't be the lowest by the other methods. These calculations missed their check against measurements. ωB97M-V's barriers are 13 kJ/mol (17%) off on average for molecules in water, and order 49 of 53 clearly different pairs rightly, but its differences are about as far off as the measured ones are large. Against films' etch rates it's 27 kJ/mol (30%) off for Si, Ge and their compounds, and 44 (54%) too low for metals' oxides. It orders only 24 of 35 clear pairs of films rightly, and wrongly makes nitride faster than silica in dilute HF, and Ge slower than Si in H₂O₂.", "Water's own path also runs in such a bath, so a barrier above water's doesn't mean that this etchant slows the step.", "The etchant's parts start together, and the cost of bringing them together from a dilute bath is left out."], "members": [{"member": "Si(OH)₃–OSiH₃", "note": "Associative. Its zero leaves out the coming together of HSO₄⁻ and H₃O⁺ from a dilute bath, whose free energy is +13 kJ/mol by ωB97M-V at 1 mol/L, from three waters round each.", "ωB97M-V": 72.7, "PBE0-D3(BJ)": 75.0, "r²SCAN-D4": 70.0, "LC-ωPBE-D3(BJ)": 74.8, "ωB97M-V in C-PCM": 69.6}, {"member": "Si(CH₃)(OH)₂–OSiH₃", "note": "Associative. Its zero leaves out the coming together of HSO₄⁻ and H₃O⁺ from a dilute bath, whose free energy is +13 kJ/mol by ωB97M-V at 1 mol/L, from three waters round each.", "ωB97M-V": 76.3, "PBE0-D3(BJ)": 81.4, "r²SCAN-D4": 74.3, "LC-ωPBE-D3(BJ)": 79.4, "ωB97M-V in C-PCM": 73.2}, {"member": "Si(CH₃)₃–OSiH₃", "note": "Associative. Its zero leaves out the coming together of HSO₄⁻ and H₃O⁺ from a dilute bath, whose free energy is +13 kJ/mol by ωB97M-V at 1 mol/L, from three waters round each.", "ωB97M-V": 87.3, "PBE0-D3(BJ)": 95.3, "r²SCAN-D4": 95.7, "LC-ωPBE-D3(BJ)": 91.4, "ωB97M-V in C-PCM": 86.2}], "agreement": {"margin": 4.0, "all methods": {"on_each_member's_sign": {"agree": 3, "disagree": 0}, "on_each_pair's_order": {"agree": 2, "disagree": 0, "too_close_to_tell": 1}}, "PBE0-D3(BJ) against ωB97M-V": {"on_each_member's_sign": {"agree": 3, "disagree": 0}, "on_each_pair's_order": {"agree": 2, "disagree": 0, "too_close_to_tell": 1}, "mean_difference": 5.13, "mean_absolute_difference_as_percent_of_the_mean_size": 6.5, "mean_absolute_difference_in_changes_between_members_as_percent_of_their_mean_size": 39.0}, "r²SCAN-D4 against ωB97M-V": {"on_each_member's_sign": {"agree": 3, "disagree": 0}, "on_each_pair's_order": {"agree": 2, "disagree": 0, "too_close_to_tell": 1}, "mean_difference": 1.23, "mean_absolute_difference_as_percent_of_the_mean_size": 5.5, "mean_absolute_difference_in_changes_between_members_as_percent_of_their_mean_size": 76.0}, "LC-ωPBE-D3(BJ) against ωB97M-V": {"on_each_member's_sign": {"agree": 3, "disagree": 0}, "on_each_pair's_order": {"agree": 2, "disagree": 0, "too_close_to_tell": 1}, "mean_difference": 3.1, "mean_absolute_difference_as_percent_of_the_mean_size": 3.9, "mean_absolute_difference_in_changes_between_members_as_percent_of_their_mean_size": 13.7}, "ωB97M-V in C-PCM against ωB97M-V": {"on_each_member's_sign": {"agree": 3, "disagree": 0}, "on_each_pair's_order": {"agree": 2, "disagree": 0, "too_close_to_tell": 1}, "mean_difference": -2.43, "mean_absolute_difference_as_percent_of_the_mean_size": 3.1, "mean_absolute_difference_in_changes_between_members_as_percent_of_their_mean_size": 13.7}}}, {"quantity": "the path's highest free energy above the separate reactants at 25 °C, in kJ/mol", "methods_and_checks": ["Each cluster is a free molecule, whose name gives the bond that breaks after a dash, or as atoms 1 and 2 of its SMILES, and one step's rate isn't a film's etch rate. The functionals' values are def2-TZVPD single points by PySCF 2.15.1, in SMD water unless another continuum is named, on B3LYP-D4's structures, which a learned potential proposed, and with B3LYP-D4's vibrations. Any CCSD(T) is Psi4 1.11's DLPNO, with MP2's correction to the basis limit and ωB97M-V's solvation. The separate reactants are the cluster alone, and the etchant with its waters, each at 1 mol/L but for water, which is pure. Every method's barrier is along the path whose top is the lowest found by ωB97M-V, though it may start from a minimum beside that path, and every method's highest free energy is on that same path, which needn't be the lowest by the other methods. These calculations missed their check against measurements. ωB97M-V's barriers are 13 kJ/mol (17%) off on average for molecules in water, and order 49 of 53 clearly different pairs rightly, but its differences are about as far off as the measured ones are large. Against films' etch rates it's 27 kJ/mol (30%) off for Si, Ge and their compounds, and 44 (54%) too low for metals' oxides. It orders only 24 of 35 clear pairs of films rightly, and wrongly makes nitride faster than silica in dilute HF, and Ge slower than Si in H₂O₂.", "Water's own path also runs in such a bath, so a barrier above water's doesn't mean that this etchant slows the step.", "The etchant's parts start together, and the cost of bringing them together from a dilute bath is left out."], "members": [{"member": "Si(OH)₃–OSiH₃", "ωB97M-V": 72.7, "PBE0-D3(BJ)": 75.0, "r²SCAN-D4": 70.0, "LC-ωPBE-D3(BJ)": 74.8, "ωB97M-V in C-PCM": 69.6}, {"member": "Si(CH₃)(OH)₂–OSiH₃", "ωB97M-V": 76.3, "PBE0-D3(BJ)": 81.4, "r²SCAN-D4": 74.3, "LC-ωPBE-D3(BJ)": 79.4, "ωB97M-V in C-PCM": 73.2}, {"member": "Si(CH₃)₃–OSiH₃", "ωB97M-V": 87.3, "PBE0-D3(BJ)": 95.3, "r²SCAN-D4": 95.7, "LC-ωPBE-D3(BJ)": 91.4, "ωB97M-V in C-PCM": 86.2}], "agreement": {"margin": 4.0, "all methods": {"on_each_member's_sign": {"agree": 3, "disagree": 0}, "on_each_pair's_order": {"agree": 2, "disagree": 0, "too_close_to_tell": 1}}, "PBE0-D3(BJ) against ωB97M-V": {"on_each_member's_sign": {"agree": 3, "disagree": 0}, "on_each_pair's_order": {"agree": 2, "disagree": 0, "too_close_to_tell": 1}, "mean_difference": 5.13, "mean_absolute_difference_as_percent_of_the_mean_size": 6.5, "mean_absolute_difference_in_changes_between_members_as_percent_of_their_mean_size": 39.0}, "r²SCAN-D4 against ωB97M-V": {"on_each_member's_sign": {"agree": 3, "disagree": 0}, "on_each_pair's_order": {"agree": 2, "disagree": 0, "too_close_to_tell": 1}, "mean_difference": 1.23, "mean_absolute_difference_as_percent_of_the_mean_size": 5.5, "mean_absolute_difference_in_changes_between_members_as_percent_of_their_mean_size": 76.0}, "LC-ωPBE-D3(BJ) against ωB97M-V": {"on_each_member's_sign": {"agree": 3, "disagree": 0}, "on_each_pair's_order": {"agree": 2, "disagree": 0, "too_close_to_tell": 1}, "mean_difference": 3.1, "mean_absolute_difference_as_percent_of_the_mean_size": 3.9, "mean_absolute_difference_in_changes_between_members_as_percent_of_their_mean_size": 13.7}, "ωB97M-V in C-PCM against ωB97M-V": {"on_each_member's_sign": {"agree": 3, "disagree": 0}, "on_each_pair's_order": {"agree": 2, "disagree": 0, "too_close_to_tell": 1}, "mean_difference": -2.43, "mean_absolute_difference_as_percent_of_the_mean_size": 3.1, "mean_absolute_difference_in_changes_between_members_as_percent_of_their_mean_size": 13.7}}}]}